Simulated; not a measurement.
{"material": "P4₂/mnm SnO₂(100) on Pn-3m Ag₂O(110)", "family": "junctions of semiconductors and insulators", "design": {"substrate": "Ag2O", "film": "SnO2", "fit": 1}, "method": "One abrupt interface between two stoichiometric slabs in vacuum, at 0 K, with the film strained to the substrate. Indices are on the axes of each space group's standard setting. Each crystal was relaxed beforehand in r²SCAN+rVV10 in VASP. The learned potential PET-MAD ranked its faces and endings, and with D3 chose the arrangement, and but for magnetic metals and some other magnets set the film's thinning and inner displacements and each slab's far face, which DFT holds as they are. r²SCAN+rVV10 in our DFT code (PAW, 480 eV, dipole correction) relaxed up to 6 Å on each side of the interface, and the same atoms of each slab alone, for up to three pairs of endings. The values are those of the pair with the highest work of separation less the cost of its two cuts, which is the potential's less what the bare slabs gain in DFT. Band edges are those of the unstrained bulk crystals in HSE06, plus any spin–orbit shift from r²SCAN in VASP, lined up by the atoms' potentials in each slab's middle, and followed to the interface along any field there.", "check_against_measurements": {"summary": "The valence offsets were compared with published measurements on 103 pairs, whatever face was measured, and the conduction offsets on 40, many of them derived from measured gaps. They were 0.91 and 0.93 eV off (root mean square). Half of the valence offsets were within 0.38 eV, but 19 missed by over 1 eV, and the worst by 3.9 eV. Sorted afterwards, those with a face that is said to be made neutral by a partly filled plane, or with a warning of a field, did no better than predicting no change, and those with a gap of over 6 eV were about 1.2 eV off. The work and the dipole are unchecked. About a fifth of the library was added after this comparison: most of its magnets, ordered alloys and semimetals, every crystal of over 24 atoms, and those with Pr, Nd or a noble gas.", "properties": {"valence offset": {"bar": "missed, with a mean error in a change of 0.92 eV, against a bar of 0.35 and 1.76 for predicting no change", "least_change_taken_as_resolved": "0.95 eV"}, "conduction offset": {"bar": "missed, with a mean error in a change of 0.70 eV, against a bar of 0.35 and 1.42 for predicting no change", "least_change_taken_as_resolved": "0.95 eV"}}}, "warnings": ["Nothing tests how far the two crystals would react in time, or whether this interface could be grown. Other faces, endings or oxygen contents can give very different values."], "caution": "Some of these results are doubtful; see the notes after them.", "substrate": {"formula": "Ag2O", "space_group": "Pn-3m", "lattice_lengths_A": [4.729, 4.729, 4.729], "face": "(110)", "cells_in_the_ending": 1, "outer_planes_before_relaxing": "Ag, Ag₂O₂ at 1.7 Å (the cut goes through a plane of Ag₂, and leaves it partly filled, with Ag)", "on_the_relaxed_bare_face": "each element's outermost atom lies at a depth of 0.0 Å for Ag and 0.6 Å for O", "hse06_gap_eV": 1.03, "r2scan_rvv10_gap_without_spin_orbit_coupling_eV": 0.24, "spin_orbit_coupling_included": true, "bare_ionisation_energy_eV": 4.98, "bare_electron_affinity_eV": 3.95}, "film": {"formula": "SnO2", "space_group": "P4_2/mnm", "lattice_lengths_A": [4.752, 4.752, 3.205], "face": "(100)", "cells_in_the_ending": 1, "outer_planes_before_relaxing": "O, Sn at 0.9 Å, O at 1.8 Å, O at 2.4 Å", "on_the_relaxed_bare_face": "each element's outermost atom lies at a depth of 0.0 Å for O and 1.0 Å for Sn", "note": "The lattice lengths are the unstrained crystal's, and the bare levels the strained film's.", "hse06_gap_eV": 2.85, "r2scan_rvv10_gap_without_spin_orbit_coupling_eV": 1.75, "spin_orbit_coupling_included": true, "bare_ionisation_energy_eV": 9.1, "bare_electron_affinity_eV": 6.24}, "fit": "2 cells of SnO₂(100) on 1 of Ag₂O(110), with [010] along [001], in 31.6 Å² and 90 atoms; the film is strained by +4.3% and −0.5% in the plane and −2.1% along its normal", "values": {"valence_offset_eV": -1.85, "conduction_offset_eV": -0.03, "work_of_separation_J_per_m2": 1.37, "shortest_distance_across_A": 2.07, "interface_dipole_eV": 2.27, "alignment": "between types I and II, as the two conduction edges are nearly level"}, "standard_errors": {}, "definitions": {"valence_offset_eV": "The film's valence edge less the substrate's.", "conduction_offset_eV": "The film's conduction edge less the substrate's.", "work_of_separation_J_per_m2": "The energy to part the interface into two relaxed slabs, with the film still strained.", "shortest_distance_across_A": "The shortest distance between an atom of the substrate and one of the film.", "interface_dipole_eV": "How far joining raises the film's levels against the substrate's, from where a common vacuum level puts them."}, "search": ["the learned potential PET-MAD, with D3's dispersion, relaxed 32 placings, and has a work of separation of 1.29 J/m² for this one", "Ag₂O ends, before relaxing and in one cell of its face, in Ag, Ag₂O₂ at 1.7 Å (the cut goes through a plane of Ag₂, and leaves it partly filled, with Ag)", "SnO₂ ends, before relaxing and in one cell of its face, in O, Sn at 0.9 Å, O at 1.8 Å, O at 2.4 Å"], "other_endings": [], "bonding": "shortest distance across 2.07 Å (Sn–O, the film's atom first); contacts within 1.17 times their covalent radii and 0.7 Å of both atoms' shortest: Sn–O 3.2 per nm² at 2.07 Å, O–Ag 12.6 per nm² at 2.42–2.45 Å, Sn–Ag 3.2 per nm² at 2.91 Å", "structure": {"cell_A": [[4.729, 0.0, 0.0], [0.0, 6.687, 0.0], [0.0, 0.0, 53.76]], "symbols": "Ag Ag Ag O O Ag Ag Ag Ag O O Ag Ag Ag Ag O O Ag Ag Ag Ag O O Ag Ag Ag Ag O O Ag Ag Ag Ag O O Ag Ag Ag Ag O O Ag O Sn O O Sn O O Sn O O Sn O O Sn O O Sn O O Sn O O Sn O O Sn O O Sn O O Sn O O Sn O O Sn O O Sn O O Sn O O Sn O", "substrate_atoms": 42, "positions_from_the_learned_potential_A": [[2.15, 0.01, 6.53], [3.85, 1.83, 7.47], [3.86, 4.88, 7.46], [0.09, 0.02, 7.19], [2.53, 3.36, 7.28], [1.35, 3.36, 8.94], [1.01, 0.01, 9.11], [3.59, 5.02, 10.65], [3.59, 1.69, 10.64], [0.09, 3.36, 10.59], [2.38, 0.01, 10.67], [1.18, 0.0, 12.32], [1.18, 3.34, 12.32], [3.55, 1.67, 14.0], [3.55, 5.02, 14.0], [0.0, 0.0, 14.0], [2.36, 3.34, 14.0], [1.18, 3.34, 15.67], [1.18, 0.0, 15.67], [3.55, 5.02, 17.34], [3.55, 1.67, 17.34], [0.0, 3.34, 17.34], [2.36, 0.0, 17.34], [1.18, 0.0, 19.01], [1.18, 3.34, 19.01], [3.55, 1.67, 20.68], [3.55, 5.02, 20.68], [0.0, 0.0, 20.68], [2.36, 3.34, 20.68], [1.18, 3.34, 22.36], [1.18, 0.0, 22.36], [3.77, 4.96, 23.92], [3.78, 1.7, 23.95], [0.28, 3.33, 24.24], [2.63, 6.68, 23.79], [1.16, 6.59, 25.25], [0.78, 3.12, 26.33], [3.08, 1.45, 26.89], [3.07, 4.74, 26.87], [4.23, 6.43, 26.41], [2.21, 3.1, 28.01], [1.09, 6.42, 28.14], [1.54, 3.1, 47.23], [0.96, 4.77, 46.23], [4.61, 3.1, 45.36], [2.32, 4.77, 44.75], [3.25, 3.1, 43.86], [4.16, 4.77, 42.96], [1.8, 3.1, 42.44], [0.89, 4.77, 41.54], [0.0, 3.1, 40.63], [2.37, 4.77, 40.14], [3.26, 3.1, 39.22], [4.15, 4.76, 38.3], [1.79, 3.09, 37.81], [0.89, 4.77, 36.89], [0.0, 3.1, 35.97], [2.37, 4.77, 35.48], [3.26, 3.1, 34.56], [4.16, 4.76, 33.67], [1.81, 3.1, 33.12], [0.88, 4.75, 32.24], [4.65, 3.1, 31.34], [2.23, 4.75, 30.71], [3.31, 3.1, 29.79], [4.18, 4.89, 29.05], [1.54, 6.44, 47.23], [0.96, 1.43, 46.23], [4.61, 6.44, 45.36], [2.32, 1.43, 44.75], [3.25, 6.44, 43.86], [4.16, 1.43, 42.96], [1.8, 6.44, 42.44], [0.89, 1.42, 41.54], [0.0, 6.45, 40.63], [2.37, 1.43, 40.14], [3.26, 6.44, 39.22], [4.15, 1.42, 38.3], [1.79, 6.44, 37.81], [0.89, 1.42, 36.89], [0.0, 6.45, 35.97], [2.37, 1.43, 35.48], [3.26, 6.44, 34.56], [4.17, 1.43, 33.67], [1.84, 6.44, 33.09], [0.88, 1.44, 32.24], [4.68, 6.44, 31.44], [2.23, 1.44, 30.71], [3.28, 6.44, 30.04], [4.19, 1.31, 29.05]], "relaxed_positions_A": [[2.15, 0.01, 6.53], [3.85, 1.83, 7.47], [3.86, 4.88, 7.46], [0.09, 0.02, 7.19], [2.53, 3.36, 7.28], [1.35, 3.36, 8.94], [1.01, 0.01, 9.11], [3.59, 5.02, 10.65], [3.59, 1.69, 10.64], [0.09, 3.36, 10.59], [2.38, 0.01, 10.67], [1.18, 0.0, 12.32], [1.18, 3.34, 12.32], [3.55, 1.67, 14.0], [3.55, 5.02, 14.0], [0.0, 0.0, 14.0], [2.36, 3.34, 14.0], [1.18, 3.34, 15.67], [1.18, 0.0, 15.67], [3.55, 5.02, 17.34], [3.55, 1.67, 17.34], [0.0, 3.34, 17.34], [2.36, 0.0, 17.34], [1.18, 0.0, 19.01], [1.18, 3.34, 19.01], [3.55, 1.67, 20.68], [3.55, 5.02, 20.68], [0.0, 0.0, 20.68], [2.36, 3.34, 20.68], [1.18, 3.34, 22.36], [1.18, 0.0, 22.36], [3.78, 4.96, 23.95], [3.79, 1.71, 23.97], [0.3, 3.33, 24.26], [2.67, 6.69, 23.74], [1.23, 6.58, 25.24], [0.84, 3.12, 26.32], [3.1, 1.43, 26.92], [3.08, 4.77, 26.9], [4.27, 6.44, 26.38], [2.22, 3.09, 28.03], [1.1, 6.43, 28.12], [1.56, 3.1, 47.23], [0.98, 4.77, 46.23], [4.63, 3.1, 45.35], [2.34, 4.77, 44.74], [3.27, 3.1, 43.86], [4.18, 4.77, 42.96], [1.82, 3.1, 42.44], [0.91, 4.77, 41.54], [0.02, 3.1, 40.62], [2.39, 4.77, 40.13], [3.28, 3.1, 39.21], [4.17, 4.76, 38.29], [1.81, 3.09, 37.8], [0.91, 4.77, 36.88], [0.02, 3.1, 35.96], [2.39, 4.77, 35.47], [3.28, 3.1, 34.56], [4.19, 4.76, 33.67], [1.83, 3.1, 33.12], [0.9, 4.75, 32.24], [4.67, 3.1, 31.35], [2.26, 4.76, 30.71], [3.34, 3.1, 29.78], [4.23, 4.89, 29.06], [1.56, 6.44, 47.23], [0.98, 1.43, 46.23], [4.63, 6.44, 45.35], [2.34, 1.43, 44.74], [3.27, 6.44, 43.86], [4.18, 1.43, 42.96], [1.82, 6.44, 42.44], [0.91, 1.43, 41.54], [0.02, 6.45, 40.62], [2.39, 1.43, 40.13], [3.28, 6.44, 39.21], [4.17, 1.42, 38.29], [1.81, 6.44, 37.8], [0.91, 1.43, 36.88], [0.02, 6.45, 35.96], [2.39, 1.43, 35.47], [3.28, 6.44, 34.56], [4.19, 1.43, 33.67], [1.86, 6.44, 33.1], [0.9, 1.44, 32.24], [4.69, 6.44, 31.46], [2.26, 1.44, 30.71], [3.3, 6.44, 30.04], [4.23, 1.31, 29.06]], "largest_force_eV_per_A": 0.05}, "notes_on_the_results": {"warnings": ["Ag₂O's bare levels, and so the dipole, are those of its partly filled plane, and may be far from a real surface's. So may the line-up, where the crystals hardly bond.", "The joined cell has next to no gap in r²SCAN, so the offsets depend on how the states there are filled.", "Alone, the slab of Ag₂O has rearranged, moving an atom of Ag by 1.3 Å. Its bare levels are that slab's, and the work is measured against it."]}, "run_times": ["structure search with the learned potential PET-MAD and D3 (90 atoms): 243 s on 16 vCPUs (AMD EPYC).", "r²SCAN+rVV10 potentials and edges of a bulk crystal in our DFT code, 2 runs (6 atoms): 4 to 6 s each on 16 vCPUs (AMD EPYC, Intel Xeon).", "HSE06 band edges of a bulk crystal in our DFT code, 2 runs (6 atoms): 5 to 6 s each on 16 vCPUs (AMD EPYC).", "r²SCAN+rVV10 relaxation of a slab in our DFT code, 3 runs (42 to 90 atoms): 37 to 310 s each on 16 vCPUs (AMD EPYC).", "r²SCAN+rVV10 single point of a slab in our DFT code, 3 runs (42 to 90 atoms): 31 to 154 s each on 16 vCPUs (AMD EPYC)."]}